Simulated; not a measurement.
{"reaction": "VOCl3 + SiCl2 → VO(SiCl3)Cl2", "what": "Insertion in the gas: SiCl2 inserts into the V–Cl bond.", "about": "One reaction of two uncharged molecules in the gas. The first is a precursor for atomic layer or chemical vapour deposition, a fragment of one or the product of its earlier exchanges, and the other a co-reactant, etchant, by-product or radical that it may meet. Such reactions run where doses overlap, and are only analogues of those on a surface. The reaction was listed by rule, so the same pair may react faster in another way, and its molecules may never have been made. Each is taken as a monomer, though some, such as BH3 and many of Al's, dimerise. Formulas show which atoms are joined, and no multiple bonds.", "method": {"program": "PySCF 2.15.1, in Gaussian basis sets with density fitting. Elements beyond Kr have scalar-relativistic core potentials, and lighter ones no relativity.", "search": "The learned potential OrbMol-v2 searched each molecule's shapes, conformers and spins. It sought the path from random guesses with the bonds half made, and by drawing the free molecules together, and followed each saddle down on both sides. Isomers of one complex are taken to interconvert freely.", "structures": "The lowest few forms of each molecule and the lowest path's saddles were relaxed in ωB97X-D3(BJ), in def2-TZVP with def2-SVP on C and H. So were that path's intermediates, and the reactants' complex and the deepest one where the potential binds them by over 34 kJ/mol, in one whole spin. That functional also gave the harmonic vibrations (by finite differences), the dipoles, the Mayer bond orders and the Hirshfeld charges, whose free atoms are spherical, spin-restricted Hartree–Fock ones.", "energies": "Single points on those structures in def2-TZVPD, with no counterpoise correction. ωB97M-V is the main method, and each molecule has the spin that is lowest in it. Open shells are unrestricted, and so is a singlet saddle, pair's complex or molecule with a partly filled d shell, where ωB97X-D3(BJ) finds that lower. Those states were tested for stability only in that functional, from which the others start. The d⁰ molecules of Cr, Ru and Os were tested too, unless a doubt says otherwise, but are taken as open shells only where all four functionals prefer that by 8 kJ/mol or more, since exact exchange favours it. Other singlet molecules are restricted and untested. r²SCAN has no exact exchange, and usually puts barriers too low. Spin–orbit coupling is left out, but for the levels of free O, OH and halogen atoms, which are from separate first-order PBE0 runs in our DFT code.", "CCSD(T)": "On restricted Hartree–Fock orbitals with a frozen core, in def2-TZVPP, plus MP2's change on going to def2-QZVPP. It isn't extrapolated to a complete basis. Transition metals' outer s and p shells, and the d shells of Ga to Br and In to I, are correlated in these valence bases with no counterpoise correction, which overbinds their saddles and complexes (by up to 26 kJ/mol, or 39%, in a few tests in MP2).", "thermal_terms": "Ideal gases at 1 bar, of rigid rotors with unscaled harmonic vibrations, each in one conformer. The entropy of modes under about 100 cm⁻¹ is damped by Grimme's formula. All the methods share these terms.", "rates": "Transition-state theory from the free reactants over each saddle, with Eckart's tunnelling. That is in series with their meeting, as hard spheres 5 Å across, and with the products' parting, by detailed balance with such a meeting (or for a single product, with its falling apart at kT/h). They're forward rates, in the limit of high pressure, with any complex in a steady state. An error of 10 kJ/mol changes one eightfold at 300 °C. The shared entropies' error can be tenfold too, and isn't in the spread."}, "known_errors": ["Against measurements on small molecules, ωB97M-V missed three of our five marks. Its reaction enthalpies are off by 7 kJ/mol on average (8%) in 27 cases with no transition metal, which passed, and by 20 (24%) in 14 with one, which missed. Its 16 rates of abstraction are off threefold on average, which passed. Its 12 other rates are off twentyfold, and their changes between like cases by 106%, which missed. The worst are its only two of transition metals: Ti(NMe2)4 with NH3 is ten million times too slow, for no known reason, and Fe(CO)4 with H2, which changes spin, 20,000 times too fast. Its 20 activation energies are off by 7 kJ/mol (42%), which missed. In that order CCSD(T), which lacks that Ti case, is off by 6%, 16%, elevenfold, eightfold and 21%. Four more cases have no calculated rate. Nearly all the rates are of silanes and germanes, and none is of Mo, W, Ru, Rh or Ir, nor of an exchange between centres, a silylation, an addition to an oxo or a transfer of O.", "In 47 random cases with a rate, most of them small, a separate search from other random starts gave one over ten times higher in 1 (2%), by 300,000 times, and over ten times lower in 2.", "DFT refines only the potential's lowest saddle for a stage, unless that fails. "], "molecules": {"VOCl3": {"spin": "singlet", "reacting_bonds": ["V–Cl 2.12 Å, order 1.12"], "charges_e": ["V +0.45"], "dipole_D": 0.34, "symmetry_number": 3}, "SiCl2": {"spin": "singlet", "dipole_D": 0.89, "symmetry_number": 2}, "VO(SiCl3)Cl2": {"spin": "singlet", "reacting_bonds": ["V–Si 2.43 Å, order 0.88", "Si–Cl 2.02 Å, order 1.24"], "charges_e": ["V +0.37", "Si +0.26"], "dipole_D": 0.68, "symmetry_number": 1}}, "the_parted_bond_in_the_product": "V–Cl 3.64 Å, order 0.04", "reaction_enthalpy_at_298_K_kJ_mol": {"ωB97M-V": -132.5, "PW6B95-D3(BJ)": -126.2, "PBE0-D3(BJ)": -136.6, "r²SCAN-D4": -120.9, "CCSD(T)": -130.8, "range": "15.7 kJ/mol, 12% of their mean size", "signs": "agree"}, "of_which_zero_point_kJ_mol": 4.9, "reaction_entropy_at_298_K_J_mol_K": -163.0, "ωB97M-V_reaction_free_energy_at_1_bar_kJ_mol": {"100 °C": -70.5, "200 °C": -52.5, "300 °C": -34.5, "400 °C": -16.5}, "paths": [{"whole_spin": "singlet", "tries": 192, "path": "The lowest found. A lower one may exist.", "stages": [{"saddle_between": "the reactants' complex and an intermediate with both the old and the new bonds, by descents in DFT", "imaginary_mode_cm-1": "83i", "enthalpy_over_the_free_reactants_at_298_K_kJ_mol": {"ωB97M-V": 1.0, "PW6B95-D3(BJ)": -6.1, "PBE0-D3(BJ)": -8.7, "r²SCAN-D4": -6.2, "CCSD(T)": 3.3, "range": "12.0 kJ/mol, of values near zero", "signs": "differ"}, "of_which_zero_point_kJ_mol": 1.7, "entropy_at_298_K_J_mol_K": -158.7, "parting": ["V–Cl 2.16 Å, order 1.01"], "forming": ["V–Si 3.26 Å, order 0.16", "Si–Cl 2.95 Å, order 0.13"], "charge_on_the_first_reactants_atoms_e": 0.04, "structure_Å": "V 0.00 0.00 0.00; Cl 1.72 1.11 0.54; Cl 0.63 -2.02 -0.26; Cl -1.43 0.35 1.58; O -0.50 0.59 -1.32; Cl -2.87 -3.04 1.23; Si -2.88 -1.53 -0.18; Cl -4.70 -0.62 0.19"}]}], "rates": {"°C": [100, 200, 300, 400], "log10_rate_constant_cm3_per_molecule_and_s": {"ωB97M-V": [-15.0, -15.0, -14.9, -14.8], "PW6B95-D3(BJ)": [-14.0, -14.2, -14.2, -14.3], "PBE0-D3(BJ)": [-13.7, -13.9, -14.0, -14.1], "r²SCAN-D4": [-14.0, -14.1, -14.2, -14.3], "CCSD(T)": [-15.3, -15.2, -15.1, -15.0], "range": [1.6, 1.3, 1.1, 0.9]}, "ωB97M-V_log10_chance_per_collision": [-5.5, -5.4, -5.4, -5.4], "ωB97M-V_limited_at_300_°C_by": "a saddle", "ωB97M-V_tunnelling_factor_at_the_highest_saddle": [0.99, 0.99, 0.99, 0.99]}, "doubts": ["A single product has to lose its energy in collisions, so at a reactor's low pressure the rate can be far lower, or the product may fall apart in another way.", "Some of these results are doubtful; see the notes after them."], "notes_on_the_results": {"doubts": ["In ωB97X-D3(BJ) VO(SiCl3)Cl2 has a singlet form at least 100 kJ/mol lower, in which a new Si–O bond has formed, so it may not last.", "In DFT the singlet path stops at an intermediate, and the rest of the way wasn't followed, so a higher saddle may have been missed.", "Its highest saddle lies below the free reactants in electronic energy, where transition-state theory overstates the rate. No barrier was sought on the way into the complex before it."]}, "run_times": ["search over shapes, conformers and spins, with the learned potential OrbMol-v2, 3 runs (3 to 8 atoms): 10 to 16 s each on 4 vCPUs (AMD EPYC, Intel Xeon).", "ωB97X-D3(BJ) relaxations and vibrations, and single points in four functionals, in PySCF (5 atoms): 162 s on 8 vCPUs (AMD EPYC).", "ωB97X-D3(BJ) relaxations and vibrations, and single points in four functionals, in PySCF (3 atoms): 74 s on 4 vCPUs (AMD EPYC).", "ωB97X-D3(BJ) relaxations and vibrations, and single points in four functionals, in PySCF (8 atoms): 585 s on 16 vCPUs (AMD EPYC).", "search for a reaction's path, with the learned potential OrbMol-v2, 2 runs (8 atoms): 156 to 234 s each on 16 vCPUs (AMD EPYC).", "ωB97X-D3(BJ) saddle search and vibrations, and single points in four functionals, in PySCF (8 atoms): 1,593 s on 16 vCPUs (AMD EPYC).", "CCSD(T) in a triple-zeta basis, and MP2 in that and a quadruple-zeta one, in PySCF, 2 runs (8 atoms): 1,890 to 2,493 s each on 16 vCPUs (AMD EPYC).", "CCSD(T) in a triple-zeta basis, and MP2 in that and a quadruple-zeta one, in PySCF (5 atoms): 396 s on 8 vCPUs (AMD EPYC).", "CCSD(T) in a triple-zeta basis, and MP2 in that and a quadruple-zeta one, in PySCF (3 atoms): 32 s on 4 vCPUs (AMD EPYC)."]}